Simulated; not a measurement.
{"series": "Adsorption of CF4 on the bare nonpolar faces of hexagonal semiconductors", "what_changes": "the compound", "about": "These values are gathered from the members' own records, and the series may have further members that aren't given here. A pair of members is compared in the methods that have both. The methods disagree on it if two put it in opposite orders, each by more than any stated margin, and it's otherwise too close to tell if one is within that margin. Signs are counted likewise. A percentage is null where the mean size is within the margin. Agreement between methods doesn't show that they're right.", "quantities": [{"quantity": "adsorption energy, in eV", "methods_and_checks": ["Plane-wave PAW DFT, with one adsorbate in a periodic slab's cell. A learned potential proposed the poses, r²SCAN+rVV10 relaxed the best, and the other functionals took its lowest structure, which they relaxed again on metals and left as it was elsewhere, so another form may be lower in them. Each value is for the lowest structure found in which the adsorbate stays whole, counted from the clean slab and the free adsorbate, and is negative for binding. A member that reacted in every start, or in effect in its lowest structure, is missing. Reactions weren't searched for and no barrier was calculated, so a member with no remark on a lower product may be only metastable too. Members can also differ in their cell, as each one's coverage shows, and unlike surfaces in their slab's thickness and in how fully they're ended."], "members": [{"member": "bare AlN(10-10)", "note": "1.1 per nm²; F partly bonded to the surface's Al at 2.20 Å; its class is unchecked against measurements", "r²SCAN+rVV10": -0.38, "rev-vdW-DF2": -0.24, "RPBE-D3": -0.15, "HSE06-D3": -0.28, "ωB97M-V": -0.38}, {"member": "bare GaN(10-10)", "note": "1.0 per nm²; no bond to the surface; its class is unchecked against measurements", "r²SCAN+rVV10": -0.32, "rev-vdW-DF2": -0.2, "RPBE-D3": -0.15, "HSE06-D3": -0.23, "ωB97M-V": -0.32}, {"member": "bare wurtzite ZnO(10-10)", "note": "0.7 per nm²; no bond to the surface; its class is unchecked against measurements", "r²SCAN+rVV10": -0.34, "rev-vdW-DF2": -0.2, "RPBE-D3": -0.15, "HSE06-D3": -0.22, "ωB97M-V": -0.31}], "agreement": {"margin": 0.05, "all methods": {"on_each_member's_sign": {"agree": 3, "disagree": 0}, "on_each_pair's_order": {"agree": 0, "disagree": 0, "too_close_to_tell": 3}}, "rev-vdW-DF2 against r²SCAN+rVV10": {"on_each_member's_sign": {"agree": 3, "disagree": 0}, "on_each_pair's_order": {"agree": 0, "disagree": 0, "too_close_to_tell": 3}, "mean_difference": 0.133, "mean_absolute_difference_as_percent_of_the_mean_size": 38.5, "mean_absolute_difference_in_changes_between_members_as_percent_of_their_mean_size": null}, "RPBE-D3 against r²SCAN+rVV10": {"on_each_member's_sign": {"agree": 3, "disagree": 0}, "on_each_pair's_order": {"agree": 0, "disagree": 0, "too_close_to_tell": 3}, "mean_difference": 0.197, "mean_absolute_difference_as_percent_of_the_mean_size": 56.7, "mean_absolute_difference_in_changes_between_members_as_percent_of_their_mean_size": null}, "HSE06-D3 against r²SCAN+rVV10": {"on_each_member's_sign": {"agree": 3, "disagree": 0}, "on_each_pair's_order": {"agree": 0, "disagree": 0, "too_close_to_tell": 3}, "mean_difference": 0.103, "mean_absolute_difference_as_percent_of_the_mean_size": 29.8, "mean_absolute_difference_in_changes_between_members_as_percent_of_their_mean_size": null}, "ωB97M-V against r²SCAN+rVV10": {"on_each_member's_sign": {"agree": 3, "disagree": 0}, "on_each_pair's_order": {"agree": 1, "disagree": 0, "too_close_to_tell": 2}, "mean_difference": 0.01, "mean_absolute_difference_as_percent_of_the_mean_size": 2.9, "mean_absolute_difference_in_changes_between_members_as_percent_of_their_mean_size": null}}}]}